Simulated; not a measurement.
{"subject": "a clean grain boundary", "material": "MoP (WC type)", "boundary": "(42-63) twin boundary", "method": "Plane-wave PAW DFT in our DFT code, at 0 K, without vibrations or spin–orbit coupling. The cell is a periodic bicrystal of 100 atoms, with two equivalent boundaries about 12 Å apart. r²SCAN relaxed its atoms (to 0.01 eV/Å, from a shaken start in place of the program's test for saddles) and its third vector, with the other two held at r²SCAN's bulk lattice. The boundary's energy is the bicrystal's excess over the perfect crystal, on the same k-points in the plane. The work of separation is the energy to part one boundary into two faces in the same repeat, so it has no plastic work and no larger reconstruction. The faces are as the cut leaves them, and may keep part of the boundary. r²SCAN relaxed the faces on a coarser mesh, and their energy is on the bicrystal's. The values in PBEsol and RPBE are single points on r²SCAN's structures, scaled evenly to each method's own bulk volume. The bicrystal's mesh has 56 k-points, a Gaussian smearing of 0.15 eV is extrapolated to none, and the smooth cutoff's middle is 450 eV in r²SCAN, 450 eV in PBEsol and 450 eV in RPBE. The search for lower electronic states was on for these energies.", "search": "Potentials only proposed the structures. 1,572 trials, many with annealing, varied the grains' slide and the boundary's number of atoms, in repeats of up to 2 coincidence cells, at the crystal's own composition. Most ran on the learned potential NEP89, and the learned potential PET-MAD ranked the best. The first two searches, which were independent, ended on the same energy. r²SCAN relaxed 4 candidates, and this is the lowest that ended soundly, or the simplest within 0.003 J/m² plus 0.7% of it. The cut is the weakest that the potential found among 91 flat and wavy ones, with the two weakest compared in r²SCAN.", "lab_check": "Our energies of conducting compounds' boundaries have no lab check, as we found no usable measurement.", "our_tests": "These are of samples from all our crystals. Of 62 boundaries searched again, about three times as long and from other seeds, 4 fell by 3 to 5% in energy and no other by over 1%. In 30, grains 1.7 times as thick changed the energy by 1.3% on average (at most 6.5%), and the excess volume by 0.03 Å (10% of its mean). Relaxing 13 again, with no symmetry and the program's own tolerances and test for saddles, left 12 within 0.5%, while one grain of the other transformed. On six, VASP's r²SCAN was within 3% of our DFT code's in the work of separation, and in the energy within 4%, or 0.003 J/m² for a twin of 0.02.", "doubts": ["Its work of separation is an upper bound, as a larger repeat or a further search may find a weaker cut."], "geometry": {"relation": "The upper grain is the lower one turned by 180° about the boundary's normal.", "disorientation_deg": 64, "lower_grain's_directions": {"x": "[11-2-6]"}, "r²SCAN_lattice_constants_A": [3.235, 3.235, 3.181], "in_series": ["twins by 180° about the boundary's normal"]}, "boundary_energy_J_m2": {"r²SCAN": 1.934, "PBEsol": 1.957, "RPBE": 1.744}, "work_of_separation_J_m2": {"r²SCAN": 2.89, "PBEsol": 3.3, "RPBE": 2.39}, "agreement": "The methods agree on the sign of the boundary's energy, and span 11% of r²SCAN's value. The methods agree on the sign of the work of separation, and span 31% of r²SCAN's value.", "r²SCAN_plain_faces": {"about": "r²SCAN relaxed the perfect crystal's slab, 14 Å thick or more and in its smallest repeat, at the flat cut on this plane that the potential found weakest. Where the grains' planes differ, it's the mean of their two slabs. The work to those faces is the work of that cleaving less the boundary's energy.", "work_of_cleaving_the_perfect_crystal_J_m2": 4.82, "work_of_separation_to_those_faces_J_m2": 2.89}, "r²SCAN_form": {"about": "A bond joins unlike atoms within 3.07 Å, so any between like atoms go uncounted. An atom is disturbed if its nearest shells, of twelve or more atoms, lie, as a root mean square, over a tenth of the shortest bond from their places in either grain. A hole's radius is the distance from its middle to the nearest nucleus. Counts are for one boundary.", "excess_volume_A3_per_A2": 0.28, "repeat_in_coincidence_cells": 1, "repeat's_area_A2": 60.9, "the_boundary's_plane_is": "no mirror or glide plane", "disturbed_atoms_per_nm2": 39.4, "net_bonds_missing_per_nm2": 13.1, "bonds_cut_in_separation_per_nm2": 11.5, "shortest_distances_A": {"bicrystal": {"Mo–Mo": 2.76, "Mo–P": 2.34, "P–P": 2.22}, "bulk": {"Mo–Mo": 3.18, "Mo–P": 2.45, "P–P": 3.18}}, "roomiest_hole's_radius_A": {"bicrystal": 2.3, "bulk": 2.03}}, "r²SCAN_sites": {"about": "The 12 most disturbed of the boundary's unlike sites, and then the bulk's.", "columns": ["element", "height_over_the_boundary_A", "in_each_repeat", "bonds", "shortest_bond_A", "mean_bond_A", "voronoi_volume_A3", "bader_charge_e"], "rows": [["P", 0.4, 1, 5, 2.36, 2.47, 15.5, -0.73], ["P", -0.52, 1, 4, 2.38, 2.45, 15.9, -0.57], ["Mo", -0.46, 1, 4, 2.35, 2.4, 16.1, 0.65], ["Mo", -0.94, 1, 5, 2.38, 2.44, 15.7, 0.75], ["P", -0.84, 1, 5, 2.35, 2.43, 14.8, -0.77], ["Mo", 0.77, 1, 5, 2.4, 2.5, 16.5, 0.79], ["P", 0.95, 1, 4, 2.38, 2.43, 15.8, -0.6], ["Mo", 0.4, 1, 5, 2.38, 2.42, 15.1, 0.67], ["Mo", -1.48, 1, 5, 2.34, 2.42, 15.4, 0.76], ["Mo", 1.45, 1, 5, 2.36, 2.41, 14.9, 0.72], ["P", 1.34, 1, 5, 2.4, 2.44, 15.0, -0.73], ["P", 1.8, 1, 6, 2.41, 2.46, 15.3, -0.87], ["Mo", "bulk", null, 6, 2.45, 2.45, 14.4, 0.81], ["P", "bulk", null, 6, 2.45, 2.45, 14.4, -0.81]]}, "r²SCAN_other_forms": [{"repeat_in_coincidence_cells": 1, "boundary_energy_J_m2": 1.952, "excess_volume_A3_per_A2": 0.38}, {"repeat_in_coincidence_cells": 2, "boundary_energy_J_m2": 1.985, "excess_volume_A3_per_A2": 0.28}], "r²SCAN_structure": {"about": "The relaxed bicrystal, in Cartesian Å. One boundary lies at z = 12.13, and the other at about 0.", "cell": [[7.138, 0.0, 0.0], [0.733, 8.528, 0.0], [0.0, 0.0, 24.253]], "atoms": ["P 2.13 0.65 0.40", "Mo 3.93 5.30 0.40", "Mo 0.48 2.43 0.77", "P 6.03 6.27 0.95", "P 2.54 3.52 1.34", "Mo 4.76 8.23 1.45", "P 6.15 0.77 1.80", "Mo 1.12 5.45 1.82", "Mo 4.69 2.70 2.24", "P 3.22 6.53 2.37", "P 6.81 3.73 2.73", "Mo 1.87 8.50 2.73", "Mo 5.39 5.70 3.20", "P 3.28 1.04 3.31", "Mo 1.82 2.97 3.63", "P 7.57 6.78 3.73", "Mo 5.41 0.21 4.13", "P 3.96 3.99 4.21", "Mo 2.57 5.96 4.63", "P 0.42 1.23 4.68", "Mo 6.12 3.19 5.06", "P 4.72 7.01 5.17", "Mo 2.57 0.44 5.57", "P 1.13 4.23 5.63", "Mo 6.88 6.21 6.02", "P 4.72 1.46 6.12", "Mo 3.31 3.44 6.50", "P 1.89 7.25 6.60", "Mo 6.88 0.69 6.98", "P 5.46 4.48 7.05", "Mo 4.06 6.45 7.46", "P 1.89 1.73 7.54", "Mo 0.45 3.70 7.92", "P 6.22 7.49 7.99", "Mo 4.04 0.91 8.41", "P 2.61 4.74 8.44", "Mo 1.22 6.68 8.87", "P 6.16 1.98 8.94", "Mo 4.71 3.94 9.34", "P 3.36 7.74 9.47", "Mo 1.16 1.14 9.79", "P 6.89 4.99 9.96", "Mo 5.56 6.92 10.28", "P 3.29 2.19 10.38", "Mo 1.86 4.23 10.64", "P 7.68 7.92 10.88", "Mo 5.46 1.35 11.19", "P 3.95 5.26 11.29", "P 0.24 2.70 11.60", "Mo 2.63 7.16 11.67", "P 5.74 7.88 12.53", "Mo 3.94 3.23 12.53", "Mo 7.39 6.10 12.89", "P 1.84 2.26 13.08", "P 5.33 5.00 13.47", "Mo 3.12 0.30 13.58", "P 1.72 7.76 13.93", "Mo 6.76 3.08 13.95", "Mo 3.18 5.83 14.37", "P 4.65 2.00 14.49", "P 1.06 4.80 14.86", "Mo 6.00 0.03 14.86", "Mo 2.48 2.83 15.33", "P 4.59 7.49 15.43", "Mo 6.05 5.56 15.76", "P 0.30 1.74 15.86", "Mo 2.46 8.32 16.26", "P 3.91 4.54 16.34", "Mo 5.30 2.57 16.76", "P 7.45 7.30 16.81", "Mo 1.75 5.34 17.19", "P 3.15 1.52 17.30", "Mo 5.30 8.08 17.69", "P 6.74 4.30 17.75", "Mo 1.00 2.32 18.14", "P 3.15 7.06 18.25", "Mo 4.57 5.09 18.63", "P 5.98 1.28 18.72", "Mo 0.99 7.84 19.10", "P 2.41 4.04 19.17", "Mo 3.82 2.07 19.59", "P 5.98 6.80 19.66", "Mo 7.42 4.83 20.05", "P 1.65 1.04 20.12", "Mo 3.83 7.61 20.54", "P 5.26 3.79 20.56", "Mo 6.65 1.84 21.00", "P 1.71 6.55 21.07", "Mo 3.16 4.59 21.47", "P 4.51 0.79 21.59", "Mo 6.71 7.38 21.91", "P 0.98 3.53 22.09", "Mo 2.31 1.61 22.40", "P 4.58 6.34 22.51", "Mo 6.01 4.30 22.77", "P 0.19 0.61 23.00", "Mo 2.41 7.18 23.32", "P 3.92 3.27 23.42", "P 7.63 5.83 23.73", "Mo 5.24 1.37 23.79"]}, "notes_on_the_results": {"doubts": ["In r²SCAN and RPBE the cleaved cell is spin-polarised."]}, "run_times": ["search for the boundary's low forms, on the learned potential NEP89 (in LAMMPS) and the learned potential PET-MAD, 2 runs: 1,145 to 1,210 s each on 16 vCPUs (Intel Xeon).", "r²SCAN relaxation of the bulk, in our DFT code (2 atoms): 25 s on 16 vCPUs (AMD EPYC).", "r²SCAN relaxation of one form of the boundary, with single points of it and of the perfect crystal, in our DFT code, 3 runs (100 atoms): 384 to 1,022 s each on 16 vCPUs (AMD EPYC, Intel Xeon).", "r²SCAN relaxation of one form of the boundary, with single points of it and of the perfect crystal, in our DFT code (204 atoms): 2,397 s on 32 vCPUs (Intel Xeon).", "r²SCAN single points of the bicrystal and the perfect crystal, in our DFT code, 3 runs (100 to 204 atoms): 47 to 116 s each on one H100.", "search for the weakest cut, on the learned potential PET-MAD (100 atoms): 126 s on 16 vCPUs (Intel Xeon).", "r²SCAN relaxation and single point of the cleaved cell, in our DFT code, 3 runs (60 to 100 atoms): 121 to 226 s each on one H100.", "PBEsol relaxation of the bulk, in our DFT code (2 atoms): 21 s on 16 vCPUs (AMD EPYC).", "PBEsol single points of the bicrystal and the perfect crystal, in our DFT code (100 atoms): 25 s on one H100.", "PBEsol single point of the cleaved cell, in our DFT code (100 atoms): 61 s on one H100.", "RPBE relaxation of the bulk, in our DFT code (2 atoms): 25 s on 16 vCPUs (AMD EPYC).", "RPBE single points of the bicrystal and the perfect crystal, in our DFT code (100 atoms): 24 s on one H100.", "RPBE single point of the cleaved cell, in our DFT code (100 atoms): 41 s on one H100.", "search for the perfect crystal's weakest flat cut, on the learned potential PET-MAD (60 atoms): 46 s on 8 vCPUs (AMD EPYC)."]}